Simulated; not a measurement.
{"property": "nucleation of a metal on a surface: a small cluster, flat against heaped", "metal": "Bi", "atoms": 6, "substrate": "Ir(111)", "series": ["Bi clusters on Ir(111), by the number of atoms", "Clusters of 6 atoms on Ir(111), by the metal", "Clusters of 6 Bi atoms, by the substrate"], "slab": "The slab was cut from the bulk crystal, and its lowest 32 atoms are held. Its cell has 64 atoms.", "method": "Plane-wave PAW DFT, with a dipole correction, a 3×3 k-mesh and 0.15 eV of Gaussian smearing, from which the energies are extrapolated to none. r²SCAN+rVV10 (cutoff 570 eV) chose the structures. RPBE (420 eV) and PBEsol (420 eV) relaxed those again wherever they give a value, with no wider search. Each of these has its own lattice constant. In the DFT code each final energy had a search for lower electronic states with collinear spins, which doesn't try every magnetic order. There is no spin–orbit, zero-point or thermal term, and no vibrations were calculated. The free atom is in each method's lowest state, which needn't be the real atom's.", "search": "The learned potentials PET-MAD-S v1.6.0 and PET-OMat-S v1.0.0 (with D3) relaxed 236 random, grown and altered starts, and any that split or came within 4.3 Å of its periodic image was dropped. r²SCAN+rVV10 at 450 eV on a 2×2 k-mesh shifted off Γ began to relax 6 of their low structures, and went on with 4, of which 3 had the full settings. A potential also chose some of the relaxations' steps, but every structure here ends on DFT's own forces (at most 0.06 eV/Å, or 0.08 in the other relaxed methods).", "definitions": "A cluster is heaped if an atom sits on top of others, or stands over 1.2 Å above one and clearly further from the slab, so an upright one counts. Any other is called flat, and can be tilted, puckered or even three-dimensional. Either may be a saddle. One under which a bond of the slab has parted counts apart, as reacted. Reactions, alloying and defects weren't searched for. But for their difference, the energies are of the lower of flat and heaped, and a positive binding is a gain.", "known_errors": "This method missed our own marks against measurements. In r²SCAN+rVV10, dimers' binding on metals had a median error of 47% (0.09 eV; always guessing the measured median gives 34%), too strong in 6 of 14, with the right sign in 10 of 11 changes over 0.1 eV. Lone atoms' binding, nearly all on metals, had a median error of 26% (0.53 eV; always guessing the measured median gives 15%), too strong in 21 of 26, with the right sign in 48 of 62 changes over 0.1 eV. Whether the flat cluster of six is the lower gave the observed wetting in 50 of 59 pairs, and wrongly said 'wets' in 9 and 'does not wet' in 0, while guessing that metals alone are wetted gets 50. No nitride, silica or passivated face was among these. A search of twice the effort from another seed, on 25 random pairs of this sort, ended over 0.1 eV lower for 8 of 129 structures and as much higher for 1 (by at most 1.2 eV, or 11% of that one's binding against free atoms). It found 6 forms that the first hadn't, and missed 3. With a denser mesh (and a metal one layer thicker) or a wider sheet, the binding per atom of 12 clusters of four against free atoms moved by at most 0.09 eV (2%). Heaped less flat moved by at most 0.11 eV (10% of its mean size), but for one case whose new search missed the lowest heap, by 2.0 eV.", "doubts": ["Some of these results are doubtful; see the notes after them."], "energies_eV": {"binding per atom, against lone adatoms": {"r²SCAN+rVV10": -0.24, "RPBE": -0.28, "PBEsol": -0.23}, "binding of the last atom, against a lone adatom": {"r²SCAN+rVV10": -0.57, "RPBE": -0.65, "PBEsol": -0.54}, "binding per atom, against free atoms": {"r²SCAN+rVV10": 4.15, "RPBE": 3.37, "PBEsol": 4.38}, "binding against two clusters, of 4 and 2 atoms": {"r²SCAN+rVV10": -0.76, "RPBE": -0.91, "PBEsol": -0.75}, "binding against two clusters, of 3 and 3 atoms": {"r²SCAN+rVV10": -0.84, "RPBE": -0.99, "PBEsol": -0.83}}, "agreement_on_the_sign": {"binding per atom, against lone adatoms": "all 3 methods agree"}, "structures_in_r²SCAN+rVV10": {"surface_cell_ang": [[10.84, 0.0], [5.42, 9.39]], "flat": {"shape": "planar", "raised_atoms": 0, "distances_between_neighbours_ang": [3.26, 3.26, 3.4, 3.4, 3.52], "each_atom's_nearest_in_the_slab_ang": ["Ir 2.67, Ir 2.68, Ir 2.86", "Ir 2.67, Ir 2.73, Ir 2.89", "Ir 2.68, Ir 2.72, Ir 2.91", "Ir 2.67, Ir 2.68, Ir 2.87", "Ir 2.64, Ir 2.81, Ir 2.82", "Ir 2.64, Ir 2.81, Ir 2.81"], "heights_over_the_clean_slab's_highest_atom_but_H_ang": [2.26, 2.32, 2.32, 2.26, 2.31, 2.31], "largest_move_of_a_slab_atom_but_H_ang": 0.14, "bader_charge_e": 2.49, "atoms'_Hirshfeld_moments_muB": [0.0, 0.0, 0.0, 0.0, 0.0, 0.0], "moment_of_the_cell_muB": 0.0, "work_function_eV": 3.72, "binding_within_the_cluster_lifted_off_and_frozen_eV": 5.57, "binding_of_that_frozen_cluster_to_the_slab_eV": 19.33, "distance_to_its_periodic_image_ang": 4.4, "atoms_from_its_middle_ang": ["Bi 5.71 3.28 -0.04", "Bi 2.94 1.32 0.02", "Bi -2.94 -1.32 0.02", "Bi -5.72 -3.28 -0.03", "Bi 0.29 -1.73 0.01", "Bi -0.29 1.74 0.01"], "nearest_slab_atoms_ang": ["Ir -1.39 2.37 -2.31", "Ir 1.40 -2.37 -2.31", "Ir -6.80 -2.33 -2.28", "Ir 6.82 2.34 -2.28", "Ir 2.74 -0.03 -2.28", "Ir -5.41 -4.72 -2.27", "Ir 5.42 4.72 -2.27", "Ir -2.74 0.03 -2.28", "Ir -4.08 -2.37 -2.21", "Ir 4.09 2.38 -2.21", "Ir 0.00 0.00 -2.18", "Ir 1.38 2.38 -2.16", "Ir -1.36 -2.37 -2.18"]}, "heaped": {"shape": "three-dimensional", "raised_atoms": 2, "distances_between_neighbours_ang": [2.74, 3.37, 3.37, 3.38, 3.38, 3.42, 3.44, 3.49, 3.49], "each_atom's_nearest_in_the_slab_ang": ["Ir 5.13", "Ir 2.64, Ir 2.81, Ir 2.81", "Ir 5.11", "Ir 2.64, Ir 2.81, Ir 2.82", "Ir 2.64, Ir 2.81, Ir 2.82", "Ir 2.64, Ir 2.81, Ir 2.82"], "heights_over_the_clean_slab's_highest_atom_but_H_ang": [5.21, 2.32, 5.2, 2.32, 2.32, 2.32], "largest_move_of_a_slab_atom_but_H_ang": 0.19, "bader_charge_e": 1.84, "atoms'_Hirshfeld_moments_muB": [0.0, 0.0, 0.0, 0.0, 0.0, 0.0], "moment_of_the_cell_muB": 0.0, "work_function_eV": 4.15, "binding_within_the_cluster_lifted_off_and_frozen_eV": 8.98, "binding_of_that_frozen_cluster_to_the_slab_eV": 10.57, "distance_to_its_periodic_image_ang": 6.2, "atoms_from_its_middle_ang": ["Bi 0.00 1.35 1.93", "Bi -1.71 1.75 -0.96", "Bi 0.00 -1.38 1.92", "Bi -1.72 -1.74 -0.96", "Bi 1.72 -1.73 -0.96", "Bi 1.71 1.76 -0.96"], "nearest_slab_atoms_ang": ["Ir -2.77 -2.37 -3.30", "Ir 2.77 -2.38 -3.30", "Ir 2.78 2.40 -3.29", "Ir -2.78 2.40 -3.29", "Ir 0.00 2.40 -3.09", "Ir 1.39 0.01 -3.15", "Ir -1.39 0.01 -3.15", "Ir 0.00 -2.37 -3.10"]}}, "lone_adatom": {"binding_against_the_free_atom_eV": {"r²SCAN+rVV10": 4.39, "RPBE": 3.64, "PBEsol": 4.61}, "in_r²SCAN+rVV10": {"each_atom's_nearest_in_the_slab_ang": ["Ir 2.70, Ir 2.70, Ir 2.70"], "heights_over_the_clean_slab's_highest_atom_but_H_ang": [2.23], "largest_move_of_a_slab_atom_but_H_ang": 0.07, "bader_charge_e": 0.6, "atoms'_Hirshfeld_moments_muB": [0.0], "moment_of_the_cell_muB": 0.0, "work_function_eV": 4.96}}, "free_atom's_unpaired_electrons": {"r²SCAN+rVV10": 3.0, "RPBE": 3.0, "PBEsol": 3.0}, "clean_slab_in_r²SCAN+rVV10": {"work_function_eV": 5.57}, "other_runs": "Those of the lone adatom, the clean slab and the other references are in this pair's record of two atoms, and each smaller cluster's in its own.", "notes_on_the_results": {"doubts": ["With 6 Bi, a heaped structure that was about 2.0 eV lower on the rough settings didn't keep that form as it was relaxed further. So the heaped one that is left lies high, and the energies that would rest on it are left out.", "With 5 and 6 Bi a learned potential gave a lower structure that came too near its periodic image, such as an endless chain, so a larger cell may hold a lower and longer shape."]}, "run_times": ["search for a cluster's structures on the learned potential PET-MAD-S v1.6.0 (70 atoms): 906 s on 8 vCPUs (AMD EPYC).", "search for a cluster's structures on the learned potential PET-OMat-S v1.0.0 (70 atoms): 241 s on 8 vCPUs (AMD EPYC).", "r²SCAN+rVV10 points of a first look at a cluster (first steps chosen on PET-OMat-S v1.0.0, corrected to them), in the DFT code, 4 runs (70 atoms): 15 to 24 s each on one H100.", "r²SCAN+rVV10 points of a first look at a cluster (first steps chosen on PET-MAD-S v1.6.0, corrected to them), in the DFT code, 2 runs (70 atoms): 18 to 23 s each on one H100.", "r²SCAN+rVV10 points that relax a cluster (first steps chosen on PET-OMat-S v1.0.0, corrected to them), in the DFT code (70 atoms): 18 s on one H100.", "r²SCAN+rVV10 points that relax a cluster, with the search for lower states (first steps chosen on PET-OMat-S v1.0.0, corrected to them), in the DFT code (70 atoms): 88 s on one H100.", "r²SCAN+rVV10 points that relax a cluster, with the search for lower states (first steps chosen on PET-MAD-S v1.6.0, corrected to them), in the DFT code, 2 runs (70 atoms): 52 to 103 s each on one H100.", "RPBE points that relax a cluster, with the search for lower states (first steps chosen on PET-OMat-S v1.0.0, corrected to them), in the DFT code (70 atoms): 26 s on one H100.", "PBEsol points that relax a cluster, with the search for lower states (first steps chosen on PET-OMat-S v1.0.0, corrected to them), in the DFT code (70 atoms): 24 s on one H100.", "r²SCAN+rVV10 single points of a cluster lifted off its slab, with the search for lower states, in the DFT code, 2 runs (6 atoms): 17 to 24 s each on one H100.", "RPBE points that relax a cluster, with the search for lower states (first steps chosen on PET-MAD-S v1.6.0, corrected to them), in the DFT code (70 atoms): 30 s on one H100.", "PBEsol points that relax a cluster, with the search for lower states (first steps chosen on PET-MAD-S v1.6.0, corrected to them), in the DFT code (70 atoms): 27 s on one H100."]}